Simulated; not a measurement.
{"formula": "NaLiGd2F8", "space_group": "Cmcm", "property": "altermagnetism and spin splitting", "method": {"name": "r²SCAN", "program": "dft", "known_error": "Its classing of a given order agreed with a second analysis for all 137 antiferromagnets in our tests, so it is as sure as the calculated order and structure."}, "notes": ["These values belong to the calculated collinear order, which may well not be the real one, and another order would have others.", "The remaining notes are on the crystal's structure and ground state.", "The gap of a halide in r²SCAN is typically 25 to 35% too narrow, by our tests.", "r²SCAN can choose the wrong magnetic order, or give one to a crystal that really has none."], "caution": "Some of these results are doubtful; see the notes after them.", "structure": {"cell": {"a": 10.607, "b": 8.391, "c": 7.109}, "sites": [["Na", "4c", 0, 0.3355, 0.25], ["Li", "4a", 0, 0, 0], ["Gd", "8g", 0.1858, 0.7341, 0.25], ["F", "4c", 0, 0.6024, 0.25], ["F", "4c", 0, 0.912, 0.25], ["F", "8g", 0.2155, 0.4687, 0.25], ["F", "16h", 0.1363, 0.1973, 0.0522]], "relaxed_in": "r²SCAN", "starting_structure": "a guess, made by putting other elements into another crystal's structure, and relaxing or resizing it with learned potentials"}, "values": {"is_altermagnet": false, "largest_spin_moment_within_a_sphere_μB": 6.85, "best_other_order_less_best_altermagnet_meV_per_magnetic_atom": -0.2}, "ground_state": {"method": "r²SCAN", "program": "dft", "energy_above_hull_meV_per_atom": 24, "magnetic_order": "antiferromagnetic", "kind_of_order_is_decided_in_this_method": false}, "notes_on_the_results": {"notes": ["In the calculated order, spins are opposed in all of the Gd–Gd pairs at 3.82 Å and in all at 3.94 Å. The real crystal's pattern can be another.", "It isn't an altermagnet, since an inversion takes one spin's atoms to the other's, which makes the two spins' bands the same at every k-point. Of the orders that were searched, the best altermagnet lies within 0.5 meV per Gd of it, which is too close to rank. That compares the best order of each sort on the structure and k-points of the search's rougher runs, and so leaves out what each gains by relaxing.", "The remaining notes are on the crystal's structure and ground state.", "The magnetic order is undecided, since the lowest states are too close to rank with confidence.", "The gap depends on the order: in r²SCAN and on the same k-points, another state, with a net moment of 7.0 μB per formula unit, has a gap that is 0.10 eV narrower."]}}